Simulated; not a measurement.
{"formula": "Ca4Pt7Ge6", "space_group": "Im-3m", "property": "Bader charges", "method": {"name": "r²SCAN, with Bader's analysis of the density", "program": "our DFT code", "known_error": "In our tests on over 100 crystals, our DFT code's and VASP's mean charges of an element differed by 0.01 e in the median, and by about 0.3 e at most, in perchlorates, where our DFT code's match a calculation with all the electrons."}, "notes": ["Sites are numbered by element in the order of the structure's list, and are given only where an element's atoms differ by 0.05 e or more.", "A Bader charge is not an oxidation state: in a salt it's usually smaller, and in an alloy it also counts how the atoms share the space.", "Our own script averages the atoms' charges, and gives any maximum of the density on a bond between two like atoms of a non-metal or metalloid to those atoms.", "Electrons between the atoms, as in an electride, count as an atom's unless the density has a maximum there.", "The values leave out spin–orbit coupling."], "values": {"mean_charges_e": {"Ca": 1.4, "Pt": -0.93, "Ge": 0.15}, "charges_of_unlike_sites_e": {"Pt1": -0.84, "Pt2": -0.94}, "mean_basin_volumes_Å3": {"Ca": 12.0, "Pt": 21.9, "Ge": 17.3}}, "structure": {"cell": {"a": 8.48}, "sites": [["Ca", "8c", 0.25, 0.25, 0.25], ["Pt", "2a", 0, 0, 0], ["Pt", "12d", 0.25, 0, 0.5], ["Ge", "12e", 0.3232, 0, 0]], "relaxed_in": "r²SCAN", "starting_structure": "a guess, made by putting other elements into another crystal's structure, and relaxing or resizing it with learned potentials"}, "ground_state": {"method": "r²SCAN", "program": "our DFT code", "energy_above_hull_meV_per_atom": 0, "magnetic_order": "none"}, "run_times": {"this_property": ["Our DFT code, r²SCAN single point with Bader charges (17 atoms, 7×7×7 k-mesh): 49 s on 4 vCPUs (Intel Xeon)."]}}